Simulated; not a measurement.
{"series": "Adsorption of compounds of Al on fluorinated anatase TiO₂(101), with 5.2 terminal F and 5.2 bridging F per nm²", "what_changes": "the ligands", "about": "These values are gathered from the members' own records, and the series may have further members that aren't given here. A pair of members is compared in the methods that have both. The methods disagree on it if two put it in opposite orders, each by more than any stated margin, and it's otherwise too close to tell if one is within that margin. Signs are counted likewise. A percentage is null where the mean size is within the margin. Agreement between methods doesn't show that they're right.", "quantities": [{"quantity": "adsorption energy, in eV", "methods_and_checks": ["Plane-wave PAW DFT, with one adsorbate in a periodic slab's cell. A learned potential proposed the poses, r²SCAN+rVV10 relaxed the best, and the other functionals took its lowest structure, which they relaxed again on metals and left as it was elsewhere, so another form may be lower in them. Each value is for the lowest structure found in which the adsorbate stays whole, counted from the clean slab and the free adsorbate, and is negative for binding. A member that reacted in every start, or in effect in its lowest structure, is missing. Reactions weren't searched for and no barrier was calculated, so a member with no remark on a lower product may be only metastable too. Members can also differ in their cell, as each one's coverage shows, and unlike surfaces in their slab's thickness and in how fully they're ended."], "members": [{"member": "AlCl3", "note": "0.9 per nm²; Al bonded to the surface's F at 1.85 Å; counted from the monomer, though its vapour can be largely dimers; its class is unchecked against measurements", "r²SCAN+rVV10": -1.0, "rev-vdW-DF2": -0.76, "RPBE-D3": -0.77, "HSE06-D3": -1.07, "ωB97M-V": -0.97}, {"member": "AlMe2Cl", "note": "0.9 per nm²; Cl bonded to the surface's Ti at 2.37 Å, with 1 Ti–F bond of the slab opened; counted from the monomer, though its vapour can be largely dimers; its class is unchecked against measurements", "r²SCAN+rVV10": -0.86, "rev-vdW-DF2": -0.64, "RPBE-D3": -0.54, "HSE06-D3": -0.81, "ωB97M-V": -0.76}, {"member": "AlMe3", "note": "0.9 per nm²; Al bonded to the surface's F at 1.76 Å; counted from the monomer, though its vapour can be largely dimers; on a denser k-mesh than usual; this state may have a partly filled band, so its energy may depend more than usual on the coverage; the search also met a lower product of a reaction, at -3.85 eV in r²SCAN+rVV10; that product may have a partly filled band, so its energy may depend more than usual on the coverage; its class is unchecked against measurements; its own record has a doubt", "r²SCAN+rVV10": -0.86, "rev-vdW-DF2": -0.71, "RPBE-D3": -0.68}, {"member": "AlMe2(OiPr)", "note": "0.9 per nm²; O bonded to the surface's Ti at 1.96 Å; counted from the monomer, though its vapour can be largely dimers; its class is unchecked against measurements", "r²SCAN+rVV10": -1.69, "rev-vdW-DF2": -1.43, "RPBE-D3": -1.38, "HSE06-D3": -1.6, "ωB97M-V": -1.6}, {"member": "AlEt3", "note": "0.9 per nm²; Al bonded to the surface's F at 1.77 Å; counted from the monomer, though its vapour can be largely dimers; on a denser k-mesh than usual; this state may have a partly filled band, so its energy may depend more than usual on the coverage; the search also met a lower product of a reaction, at -4.30 eV in r²SCAN+rVV10; that product may have a partly filled band, so its energy may depend more than usual on the coverage; its class is unchecked against measurements; its own record has a doubt", "r²SCAN+rVV10": -1.54, "rev-vdW-DF2": -1.33, "RPBE-D3": -1.31}], "agreement": {"margin": 0.05, "all methods": {"on_each_member's_sign": {"agree": 5, "disagree": 0}, "on_each_pair's_order": {"agree": 8, "disagree": 0, "too_close_to_tell": 2}}, "rev-vdW-DF2 against r²SCAN+rVV10": {"on_each_member's_sign": {"agree": 5, "disagree": 0}, "on_each_pair's_order": {"agree": 8, "disagree": 0, "too_close_to_tell": 2}, "mean_difference": 0.216, "mean_absolute_difference_as_percent_of_the_mean_size": 18.2, "mean_absolute_difference_in_changes_between_members_as_percent_of_their_mean_size": 10.7}, "RPBE-D3 against r²SCAN+rVV10": {"on_each_member's_sign": {"agree": 5, "disagree": 0}, "on_each_pair's_order": {"agree": 9, "disagree": 0, "too_close_to_tell": 1}, "mean_difference": 0.254, "mean_absolute_difference_as_percent_of_the_mean_size": 21.3, "mean_absolute_difference_in_changes_between_members_as_percent_of_their_mean_size": 15.4}, "HSE06-D3 against r²SCAN+rVV10": {"on_each_member's_sign": {"agree": 3, "disagree": 0}, "on_each_pair's_order": {"agree": 3, "disagree": 0}, "mean_difference": 0.0233, "mean_absolute_difference_as_percent_of_the_mean_size": 5.9, "mean_absolute_difference_in_changes_between_members_as_percent_of_their_mean_size": 19.3}, "ωB97M-V against r²SCAN+rVV10": {"on_each_member's_sign": {"agree": 3, "disagree": 0}, "on_each_pair's_order": {"agree": 3, "disagree": 0}, "mean_difference": 0.0733, "mean_absolute_difference_as_percent_of_the_mean_size": 6.2, "mean_absolute_difference_in_changes_between_members_as_percent_of_their_mean_size": 8.4}}}]}